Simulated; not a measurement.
{"property": "local vibrational modes of a defect", "host": "3C-SiC", "formula": "SiC", "defect": "an interstitial C", "symbol": "C_i", "charge": "+2", "space_group_of_the_host": "F-43m", "series": ["Local modes of an interstitial atom in 3C-SiC", "Local modes of C_i in 3C-SiC, by charge", "Local modes of C_i(+2) across hosts"], "method": "Every value is calculated by DFT, and not measured, in the plane-wave PAW program VASP 6.6.1, and is in the meta-GGA r²SCAN unless it's under another method's name. The cell has 90 sites, on the lattice of r²SCAN in our DFT code, with one mean-value k-point, a cutoff of 500 eV and the PAW files C_GW_new and Si. Its charge has a uniform background, and its forces no correction for that. Each run began with a rough one in PBEsol, from neutral atoms, whose mismatch in charge can set off a BRMIX warning there. The form and spin that it starts from were the lowest at this charge in HSE06, in a search of many sites, shapes and spins in our DFT code, in which this charge is stable for some Fermi levels. That leaves out states whose carrier spreads into the host's bands. Such a search misses a lower form in about 4% of cases. r²SCAN relaxed that start, and moved the light atom (C#1) by ±0.02 Å along three axes. The other force constants began as the perfect supercell's in r²SCAN, with guessed springs for new bonds. Those that a local mode needs were then calculated, by further moves along it, until at least 95% of it lay along calculated moves. That analysis is by our own code. To compare methods, the screened hybrid HSE06 and the GGAs PBEsol and RPBE were each set to relax the defect in that cell, and to move it there along the highest of those modes, up to three (only the highest of a degenerate set), allowing for a small change in their shape. All keep that one lattice. Each method's own would change its values. There is no dispersion term, spin–orbit coupling, temperature or zero-point expansion of the lattice.", "lab_check": "For modes of heavier atoms, r²SCAN passed a check against 45 measured lines in semiconductors, with none in an oxide. It found no mode for one. Its harmonic values of the rest were 2.0% off on average and 9% at worst, and its changes between defects in one host were 8% off, with the right sign in 269 of the 270 that were over 3%. HSE06 was about 2% off, and PBEsol and RPBE 3 to 4% too low. Over both H and heavier atoms, 45 isotope shifts were 4.6% off. Most of the measured lines were read in abstracts, reviews and tables, and no mode in a gap of the host's bands was among them.", "known_error": "In 95 defects in oxides, nitrides and other crystals with wide gaps, a cell of about twice this size changed local modes by 0.5% on average and 2.6% at most, but for one that relaxed otherwise. A 2×2×2 k-mesh changed those of about 120 defects by 0.2% on average and 3% at most. Harder PAW files at 950 eV changed 115 defects' modes by 0.5% on average and 7% at most. Moving every atom changed three defects' by at most 0.2%. A mode near a band's edge can count as local in one cell and not in another, and one can be missed if it's weakly localised, above all in a gap, or if it lies mostly on a displaced neighbour. Under 1,000 cm⁻¹ HSE06's values, which come from its forces, are now and then rough. ", "definitions": "A local mode here lies outside the perfect crystal's phonon bands (over 1% above their top, or in a gap and 2.5% clear of them), and has at least 30% of its kinetic energy on the light atoms and their neighbours. The defect's other atoms may have modes of their own, which are given apart, and only where they were calculated and lie over 2% above the bands. The point group is that of the atoms within about 3 Å of the defect, to 0.05 Å. Modes that it makes degenerate are given as one, at their mean, since the cell's shape and its k-points can split them, and can lower the point group too. Wavenumbers are harmonic unless they're called anharmonic, and are for each element's commonest isotope. Whether a mode shows in infrared absorption or Raman scattering isn't calculated. A light atom's force constants and own wavenumbers are with every other atom held, along its three principal axes, and aren't lines of a spectrum. Its quartiles are those of the wavenumbers among which its kinetic energy along that axis is shared once all atoms move. Inside the host's bands these are rough, since they rest mostly on the perfect crystal's force constants, and are no sharp lines. A small v is a vacancy.", "structure_in_r²SCAN": {"shape": "One C lies 0.63 Å from a 4-fold site of C, with 1 C at 1.26 Å and 2 Si at 1.87 to 1.88 Å. Of the host's other atoms, these have drawn apart: Si–C from 1.89 to 2.62 Å and Si–C from 1.89 to 2.61 Å.", "point_group": "D2d", "atoms_Å": {"C#1": "0.000 0.000 0.000", "C#2": "0.001 -0.007 -1.264", "Si#3": "-1.232 1.232 0.689", "Si#4": "1.234 -1.238 0.685", "C#5": "-2.160 2.161 -0.621", "C#6": "2.161 -2.169 -0.622"}, "largest_force_left_eV/Å": 0.007}, "electrons_in_r²SCAN": {"net_spin_μB": 0, "least_gap_within_one_spin_at_the_k_point_eV": 1.89, "energies_of_other_net_spins_above_it_unrelaxed_eV": {"2 μB": 1.99}}, "top_of_the_host's_phonon_bands_in_r²SCAN": "965 cm⁻¹, from the force constants of a perfect cell of 216 sites. Those lack the long-range field of the longest longitudinal optical waves, which may lie higher, or in a gap. Without that field a gap among the optical bands can also close, and a mode in it then isn't listed.", "local_modes": [{"r²SCAN_wavenumber_cm⁻¹": 1752, "degeneracy": 1, "lies": "82% above the host's phonon bands", "motion": "It mainly stretches C#2–C#1.", "shares_of_its_kinetic_energy": {"C#1": 0.5, "C#2": 0.5}, "moves_for_a_longest_of_1": {"C#1": "0.00 0.01 1.00", "C#2": "0.00 -0.01 -1.00"}, "changes_of_bonds_with_those_moves": {"C#1–C#2": 2.0, "C#1–Si#3": -0.37, "C#1–Si#4": -0.35}, "direction_of_C#1's_move": "1° from a ⟨100⟩ direction", "isotopes_in_r²SCAN": [{"change": "¹³C in place of ¹²C at C#1", "wavenumber_cm⁻¹": 1718, "shift_cm⁻¹": -34.0}, {"change": "¹³C in place of ¹²C at C#2", "wavenumber_cm⁻¹": 1719, "shift_cm⁻¹": -34.0}], "by_method_cm⁻¹": {"r²SCAN": 1752, "HSE06": 1802, "PBEsol": 1710, "RPBE": 1706}, "methods'_range_as_%_of_their_mean": 5.5}, {"r²SCAN_wavenumber_cm⁻¹": 711, "degeneracy": "unclear, as this cell splits it from a partner, or mixes it with another mode, or its partner was missed", "lies": "in the gap between the host's phonon bands, from 644 to 743 cm⁻¹", "motion": "C#1 moves to and fro between Si#3 and Si#4, lengthening one distance as it shortens the other: an asymmetric stretch.", "shares_of_its_kinetic_energy": {"C#1": 0.29, "Si#3": 0.1, "Si#4": 0.1, "C#6": 0.08, "C#5": 0.08}, "moves_for_a_longest_of_1": {"C#1": "0.72 -0.70 0.00", "C#2": "0.18 -0.03 -0.01", "Si#3": "-0.23 0.24 0.20", "Si#4": "-0.22 0.24 -0.20", "C#5": "0.35 -0.34 -0.19", "C#6": "0.35 -0.36 0.19"}, "changes_of_bonds_with_those_moves": {"C#1–Si#3": 1.31, "C#1–Si#4": -1.31}, "direction_of_C#1's_move": "1° from a ⟨110⟩ direction", "isotopes_in_r²SCAN": [{"change": "¹³C in place of ¹²C at C#1", "wavenumber_cm⁻¹": 700, "shift_cm⁻¹": -10.5}], "by_method_cm⁻¹": {"r²SCAN": 711, "HSE06": 700, "PBEsol": 705, "RPBE": 708}, "methods'_range_as_%_of_their_mean": 1.5}], "light_atoms_in_r²SCAN": [{"atom": "C#1", "neighbours_Å": {"C#2": 1.264, "Si#3": 1.874, "Si#4": 1.878}, "principal_axes": [{"axis": "0.00 0.01 1.00", "force_constant_eV/Å²": 71.4, "own_wavenumber_cm⁻¹": 1272, "quartiles_cm⁻¹": [320, 870, 1750]}, {"axis": "-0.70 0.71 -0.01", "force_constant_eV/Å²": 19.6, "own_wavenumber_cm⁻¹": 666, "quartiles_cm⁻¹": [520, 710, 770]}, {"axis": "0.71 0.70 0.00", "force_constant_eV/Å²": 7.84, "own_wavenumber_cm⁻¹": 421, "quartiles_cm⁻¹": [380, 430, 440]}]}], "bonds_by_method_Å": {"C#1–C#2": {"r²SCAN": 1.264, "HSE06": 1.257, "PBEsol": 1.274, "RPBE": 1.276}}, "host_crystal": {"primitive_cell_Å": ["2.1783 -2.1783 0.0000", "-2.1783 0.0000 -2.1783", "2.1783 2.1783 0.0000"], "supercell_matrices": {"90 sites": [[1, 2, 4], [-1, 3, 1], [-4, -3, -2]]}}, "run_times": ["r²SCAN relaxation, force constants and local modes, in VASP, in the small cell (91 atoms): 1,931 s on 16 vCPUs (AMD EPYC).", "HSE06 relaxation and displacements, in VASP, in the small cell (91 atoms): 1,267 s on 16 vCPUs (Intel Xeon).", "PBEsol relaxation and displacements, in VASP, in the small cell (91 atoms): 352 s on 16 vCPUs (AMD EPYC).", "RPBE relaxation and displacements, in VASP, in the small cell (91 atoms): 374 s on 16 vCPUs (AMD EPYC).", "r²SCAN single point at another spin, in VASP, in the small cell (91 atoms): 134 s on 16 vCPUs (AMD EPYC)."]}